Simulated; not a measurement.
{"material": "F-43m InP(100) on P4/nmm SnO(001)", "family": "junctions of semiconductors and insulators", "design": {"substrate": "SnO", "film": "InP", "fit": 1}, "method": "One abrupt interface between two stoichiometric slabs in vacuum, at 0 K, with the film strained to the substrate. Indices are on the axes of each space group's standard setting. Each crystal was relaxed beforehand in r²SCAN+rVV10 in VASP. The learned potential PET-MAD ranked its faces and endings, and with D3 chose the arrangement, and but for magnetic metals and some other magnets set the film's thinning and inner displacements and each slab's far face, which DFT holds as they are. r²SCAN+rVV10 in our DFT code (PAW, 480 eV, dipole correction) relaxed up to 6 Å on each side of the interface, and the same atoms of each slab alone, for up to three pairs of endings. The values are those of the pair with the highest work of separation less the cost of its two cuts, which is the potential's less what the bare slabs gain in DFT. That pair's bare film is then compared, by its shape, with a table, made once beforehand, of the substrates that this library's calculations relaxed for the same cut of its face. Here the most like of them lies clearly above the lowest in a cell that tiles this one, of those with no more paired anions. So the film is also started from that lowest slab, strained to fit, and relaxed and run in the same way as the search's. It ends 0.29 J/m² lower, so the work of separation, the film's bare levels and the dipole are that film's. The field that carries the film's band edges to the interface in the joined cell is still fitted with the search's own film. Band edges are those of the unstrained bulk crystals in HSE06, plus any spin–orbit shift, lined up by the atoms' potentials in each slab's middle, and followed to the interface along any field there. The spin–orbit shifts of SnO are HSE06's own, on that build. They're how far the whole zone's edges move, against the mean potential, when the coupling is turned on. The spin–orbit shifts of InP are from r²SCAN in VASP.", "check_against_measurements": {"summary": "The valence offsets were compared with published measurements on 103 pairs, whatever face was measured, and the conduction offsets on 40, many of them derived from measured gaps. They were 0.91 and 0.93 eV off (root mean square). Half of the valence offsets were within 0.38 eV, but 19 missed by over 1 eV, and the worst by 3.9 eV. Sorted afterwards, those with a face that is said to be made neutral by a partly filled plane, or with a warning of a field, did no better than predicting no change, and those with a gap of over 6 eV were about 1.2 eV off. The work and the dipole are unchecked. About a fifth of the library was added after this comparison: most of its magnets, ordered alloys and semimetals, every crystal of over 24 atoms, and those with Pr, Nd or a noble gas.", "properties": {"valence offset": {"bar": "missed, with a mean error in a change of 0.92 eV, against a bar of 0.35 and 1.76 for predicting no change", "least_change_taken_as_resolved": "0.95 eV"}, "conduction offset": {"bar": "missed, with a mean error in a change of 0.70 eV, against a bar of 0.35 and 1.42 for predicting no change", "least_change_taken_as_resolved": "0.95 eV"}}}, "known_limit": "Our DFT code often warns that a k-mesh, which is shifted off Γ, lacks the crystal's symmetry. For 107 bulk crystals with that warning, the HSE06 gaps were within 0.1 eV of VASP's. Its effect on the slabs is untested.", "warnings": ["Nothing tests how far the two crystals would react in time, or whether this interface could be grown. Other faces, endings or oxygen contents can give very different values."], "caution": "Some of these results are doubtful; see the notes after them.", "substrate": {"formula": "SnO", "space_group": "P4/nmm", "lattice_lengths_A": [3.797, 3.797, 4.771], "face": "(001)", "cells_in_the_ending": 1, "outer_planes_before_relaxing": "Sn, O₂ at 1.2 Å, Sn at 2.3 Å", "on_the_relaxed_bare_face": "each element's outermost atom lies at a depth of 0.0 Å for Sn and 1.2 Å for O", "hse06_gap_eV": 0.24, "r2scan_rvv10_gap_without_spin_orbit_coupling_eV": -0.01, "spin_orbit_coupling_included": true, "bare_ionisation_energy_eV": 4.36, "bare_electron_affinity_eV": 4.13}, "film": {"formula": "InP", "space_group": "F-43m", "lattice_lengths_A": [5.886, 5.886, 5.886], "face": "(100)", "cells_in_the_ending": 2, "outer_planes_before_relaxing": "P, In₂ at 1.5 Å, P₂ at 2.9 Å", "on_the_relaxed_bare_face": "each element's outermost atom lies at a depth of 0.0 Å for P and 1.0 Å for In", "note": "The lattice lengths are the unstrained crystal's, and the bare levels the strained film's.", "hse06_gap_eV": 1.38, "r2scan_rvv10_gap_without_spin_orbit_coupling_eV": 1.06, "spin_orbit_coupling_included": true, "bare_ionisation_energy_eV": 5.83, "bare_electron_affinity_eV": 4.45}, "fit": "4 cells of InP(100) on 5 of SnO(001), with [01-1] along [120], in 72.1 Å² and 164 atoms; the film is strained by +2.0% and +2.0% in the plane and −2.5% along its normal", "values": {"valence_offset_eV": null, "conduction_offset_eV": null, "work_of_separation_J_per_m2": null, "shortest_distance_across_A": 2.4, "interface_dipole_eV": null, "alignment": null}, "standard_errors": {}, "definitions": {"valence_offset_eV": "The film's valence edge less the substrate's.", "conduction_offset_eV": "The film's conduction edge less the substrate's.", "work_of_separation_J_per_m2": "The energy to part the interface into two relaxed slabs, with the film still strained.", "shortest_distance_across_A": "The shortest distance between an atom of the substrate and one of the film.", "interface_dipole_eV": "How far joining raises the film's levels against the substrate's, from where a common vacuum level puts them."}, "search": ["SnO ends, before relaxing and in one cell of its face, in Sn, O₂ at 1.2 Å, Sn at 2.3 Å", "InP(100) is made neutral by a partly filled outer plane, and ends, before relaxing and in 2 cells of its face, in P, In₂ at 1.5 Å, P₂ at 2.9 Å"], "other_endings": null, "bonding": "shortest distance across 2.40 Å (P–Sn, the film's atom first); contacts within 1.17 times their covalent radii and 0.7 Å of both atoms' shortest: P–Sn 1.4 per nm² at 2.40 Å, In–Sn 2.8 per nm² at 3.26–3.27 Å", "structure": {"cell_A": [[3.797, 7.594, 0.0], [-7.594, 3.797, 0.0], [0.0, 0.0, 60.48]], "symbols": "Sn O O Sn Sn O O Sn Sn O O Sn Sn O O Sn Sn O O Sn Sn O O Sn Sn O O Sn Sn O O Sn Sn O O Sn Sn O O Sn Sn O O Sn Sn O O Sn Sn O O Sn Sn O O Sn Sn O O Sn Sn O O Sn Sn O O Sn Sn O O Sn Sn O O Sn Sn O O Sn Sn O O Sn Sn O O Sn Sn O O Sn Sn O O Sn Sn O O Sn P In In P P In In P P In In P P In In P P In In P P In In P P In In P P In In P P In In P P In In P P In In P P In In P P In In P P In In P P In In P P In In P", "substrate_atoms": 100, "positions_from_the_learned_potential_A": [[-3.8, 5.7, 7.02], [-3.8, 3.8, 8.18], [-1.9, 5.7, 8.18], [-1.9, 3.8, 9.34], [-3.8, 5.7, 11.93], [-3.8, 3.8, 13.08], [-1.9, 5.7, 13.08], [-1.9, 3.8, 14.23], [-3.8, 5.7, 16.7], [-3.8, 3.8, 17.85], [-1.9, 5.7, 17.85], [-1.9, 3.8, 19.0], [-3.8, 5.7, 21.47], [-3.8, 3.8, 22.62], [-1.9, 5.7, 22.62], [-1.9, 3.8, 23.77], [-3.88, 5.69, 26.31], [-3.8, 3.79, 27.44], [-1.91, 5.68, 27.39], [-1.98, 3.87, 28.7], [-3.8, 9.5, 7.02], [-3.8, 7.6, 8.18], [-1.9, 9.5, 8.18], [-1.9, 7.6, 9.34], [-3.8, 9.49, 11.93], [-3.8, 7.59, 13.08], [-1.9, 9.49, 13.08], [-1.9, 7.59, 14.23], [-3.8, 9.49, 16.7], [-3.8, 7.59, 17.85], [-1.9, 9.49, 17.85], [-1.9, 7.59, 19.0], [-3.8, 9.49, 21.47], [-3.8, 7.59, 22.62], [-1.9, 9.49, 22.62], [-1.9, 7.59, 23.77], [-3.89, 9.54, 26.4], [-3.8, 7.6, 27.45], [-1.88, 9.48, 27.48], [-1.91, 7.57, 28.32], [-0.0, 1.9, 7.02], [-0.01, 0.0, 8.18], [-5.7, 5.7, 8.18], [-5.7, 3.8, 9.34], [-0.0, 1.9, 11.93], [0.0, 0.0, 13.08], [-5.7, 5.7, 13.08], [-5.7, 3.8, 14.23], [-0.0, 1.9, 16.7], [0.0, 0.0, 17.85], [-5.7, 5.7, 17.85], [-5.7, 3.8, 19.0], [-0.0, 1.9, 21.47], [0.0, 0.0, 22.62], [-5.7, 5.7, 22.62], [-5.7, 3.8, 23.77], [0.0, 1.89, 26.52], [-3.76, 11.35, 27.67], [-5.66, 5.69, 27.63], [-5.61, 3.75, 28.71], [-0.0, 5.7, 7.02], [-0.01, 3.8, 8.18], [1.89, 5.7, 8.18], [1.89, 3.8, 9.34], [-0.0, 5.7, 11.93], [-0.0, 3.8, 13.08], [1.9, 5.7, 13.08], [1.9, 3.8, 14.23], [-0.0, 5.7, 16.7], [-0.0, 3.8, 17.85], [1.9, 5.7, 17.85], [1.9, 3.8, 19.0], [-0.0, 5.7, 21.47], [-0.0, 3.8, 22.62], [1.9, 5.7, 22.62], [1.9, 3.8, 23.77], [0.1, 5.65, 26.39], [-0.01, 3.84, 27.65], [1.91, 5.71, 27.64], [1.84, 3.76, 28.85], [-3.8, 1.9, 7.02], [-0.01, 7.6, 8.18], [-1.9, 1.9, 8.18], [1.89, 7.6, 9.34], [-0.0, 9.49, 11.93], [-0.0, 7.59, 13.08], [-1.9, 1.9, 13.08], [1.9, 7.59, 14.23], [-0.0, 9.49, 16.7], [-0.0, 7.59, 17.85], [-1.9, 1.9, 17.85], [1.9, 7.59, 19.0], [-0.0, 9.49, 21.47], [-0.0, 7.59, 22.62], [-1.9, 1.9, 22.62], [1.9, 7.59, 23.77], [-3.71, 1.88, 26.34], [-0.01, 7.57, 27.52], [-1.92, 1.88, 27.62], [1.97, 7.61, 28.86], [-3.82, 3.83, 53.46], [2.64, 7.15, 51.64], [1.19, 4.25, 51.65], [-4.74, 6.65, 50.29], [-2.84, 10.44, 50.29], [-1.87, 2.84, 48.83], [-5.71, 4.76, 48.83], [-3.79, 3.8, 47.4], [0.01, 1.9, 47.4], [2.85, 7.59, 45.96], [0.95, 3.8, 45.96], [-4.74, 6.64, 44.53], [-2.84, 10.44, 44.53], [-1.89, 2.85, 43.09], [-5.69, 4.74, 43.09], [-3.79, 3.8, 41.66], [0.01, 1.9, 41.66], [2.85, 7.59, 40.22], [0.95, 3.8, 40.22], [-4.74, 6.64, 38.79], [-2.84, 10.44, 38.79], [-1.89, 2.85, 37.35], [-5.69, 4.74, 37.35], [-3.79, 3.8, 35.91], [0.01, 1.9, 35.91], [2.84, 7.59, 34.48], [-0.96, 9.49, 34.47], [-4.77, 6.62, 33.05], [-2.93, 10.29, 33.02], [-1.54, 2.86, 31.82], [-6.04, 4.8, 31.86], [0.0, 1.89, 30.15], [1.87, 5.72, 53.46], [-3.06, 5.25, 51.64], [-4.51, 2.35, 51.65], [0.96, 8.55, 50.29], [-0.94, 4.74, 50.29], [-3.77, 8.53, 48.83], [-0.02, 6.66, 48.83], [1.9, 5.69, 47.4], [-1.89, 7.59, 47.4], [-2.84, 5.69, 45.96], [-0.94, 9.49, 45.96], [0.95, 8.54, 44.53], [-0.94, 4.74, 44.53], [-3.79, 8.54, 43.09], [0.01, 6.64, 43.09], [1.9, 5.69, 41.66], [-1.89, 7.59, 41.66], [-2.84, 5.69, 40.22], [-0.94, 9.49, 40.22], [0.95, 8.54, 38.79], [-0.94, 4.74, 38.79], [-3.79, 8.54, 37.35], [0.01, 6.64, 37.35], [1.9, 5.69, 35.91], [-1.89, 7.59, 35.91], [-2.83, 5.7, 34.47], [0.97, 3.79, 34.52], [0.97, 8.61, 33.0], [-0.82, 4.89, 33.06], [-4.12, 8.55, 31.42], [0.28, 6.69, 31.42], [-2.18, 6.99, 30.6]], "relaxed_positions_A": [[-3.8, 5.7, 7.02], [-3.8, 3.8, 8.18], [-1.9, 5.7, 8.18], [-1.9, 3.8, 9.34], [-3.8, 5.7, 11.93], [-3.8, 3.8, 13.08], [-1.9, 5.7, 13.08], [-1.9, 3.8, 14.23], [-3.8, 5.7, 16.7], [-3.8, 3.8, 17.85], [-1.9, 5.7, 17.85], [-1.9, 3.8, 19.0], [-3.8, 5.7, 21.47], [-3.8, 3.8, 22.62], [-1.9, 5.7, 22.62], [-1.9, 3.8, 23.77], [-3.84, 5.68, 26.21], [-3.8, 3.79, 27.34], [-1.9, 5.65, 27.34], [-1.98, 3.84, 28.61], [-3.8, 9.5, 7.02], [-3.8, 7.6, 8.18], [-1.9, 9.5, 8.18], [-1.9, 7.6, 9.34], [-3.8, 9.49, 11.93], [-3.8, 7.59, 13.08], [-1.9, 9.49, 13.08], [-1.9, 7.59, 14.23], [-3.8, 9.49, 16.7], [-3.8, 7.59, 17.85], [-1.9, 9.49, 17.85], [-1.9, 7.59, 19.0], [-3.8, 9.49, 21.47], [-3.8, 7.59, 22.62], [-1.9, 9.49, 22.62], [-1.9, 7.59, 23.77], [-3.89, 9.55, 26.32], [-3.74, 7.59, 27.29], [-1.9, 9.5, 27.4], [-1.91, 7.58, 28.27], [-0.0, 1.9, 7.02], [-0.01, 0.0, 8.18], [-5.7, 5.7, 8.18], [-5.7, 3.8, 9.34], [0.0, 1.9, 11.93], [0.0, 0.0, 13.08], [-5.7, 5.7, 13.08], [-5.7, 3.8, 14.23], [0.0, 1.9, 16.7], [0.0, 0.0, 17.85], [-5.7, 5.7, 17.85], [-5.7, 3.8, 19.0], [0.0, 1.9, 21.47], [0.0, 0.0, 22.62], [-5.7, 5.7, 22.62], [-5.7, 3.8, 23.77], [0.01, 1.9, 26.42], [-3.77, 11.38, 27.58], [-5.64, 5.67, 27.5], [-5.61, 3.76, 28.62], [-0.0, 5.7, 7.02], [-0.01, 3.8, 8.18], [1.89, 5.7, 8.18], [1.89, 3.8, 9.34], [0.0, 5.7, 11.93], [0.0, 3.8, 13.08], [1.9, 5.7, 13.08], [1.9, 3.8, 14.23], [0.0, 5.7, 16.7], [0.0, 3.8, 17.85], [1.9, 5.7, 17.85], [1.9, 3.8, 19.0], [0.0, 5.7, 21.47], [0.0, 3.8, 22.62], [1.9, 5.7, 22.62], [1.9, 3.8, 23.77], [0.1, 5.63, 26.32], [0.0, 3.81, 27.58], [1.91, 5.71, 27.55], [1.88, 3.7, 28.76], [-3.8, 1.9, 7.02], [-0.01, 7.6, 8.18], [-1.9, 1.9, 8.18], [1.89, 7.6, 9.34], [0.0, 9.49, 11.93], [0.0, 7.59, 13.08], [-1.9, 1.9, 13.08], [1.9, 7.59, 14.23], [0.0, 9.49, 16.7], [0.0, 7.59, 17.85], [-1.9, 1.9, 17.85], [1.9, 7.59, 19.0], [0.0, 9.49, 21.47], [0.0, 7.59, 22.62], [-1.9, 1.9, 22.62], [1.9, 7.59, 23.77], [-3.75, 1.9, 26.23], [-0.06, 7.59, 27.34], [-1.94, 1.91, 27.47], [1.93, 7.67, 28.74], [-3.83, 3.85, 53.51], [2.63, 7.17, 51.69], [1.18, 4.27, 51.7], [-4.75, 6.67, 50.34], [-2.85, 10.46, 50.34], [-1.88, 2.86, 48.88], [-5.72, 4.78, 48.88], [-3.8, 3.82, 47.45], [-0.0, 1.92, 47.45], [2.84, 7.61, 46.01], [0.95, 3.82, 46.01], [-4.75, 6.66, 44.58], [-2.85, 10.46, 44.58], [-1.9, 2.87, 43.14], [-5.7, 4.76, 43.14], [-3.8, 3.82, 41.71], [-0.0, 1.92, 41.71], [2.84, 7.61, 40.27], [0.95, 3.82, 40.27], [-4.75, 6.66, 38.84], [-2.85, 10.46, 38.84], [-1.9, 2.87, 37.4], [-5.7, 4.76, 37.4], [-3.8, 3.82, 35.97], [-0.0, 1.92, 35.97], [2.84, 7.62, 34.51], [-0.95, 9.5, 34.51], [-4.75, 6.68, 33.07], [-2.91, 10.31, 33.07], [-1.54, 2.84, 31.87], [-6.02, 4.83, 31.92], [0.03, 1.91, 30.19], [1.87, 5.74, 53.51], [-3.07, 5.27, 51.69], [-4.52, 2.37, 51.7], [0.95, 8.57, 50.34], [-0.95, 4.76, 50.34], [-3.78, 8.55, 48.88], [-0.02, 6.68, 48.88], [1.9, 5.71, 47.45], [-1.9, 7.61, 47.45], [-2.85, 5.71, 46.01], [-0.95, 9.51, 46.01], [0.95, 8.56, 44.58], [-0.95, 4.76, 44.58], [-3.8, 8.56, 43.14], [-0.0, 6.66, 43.14], [1.9, 5.71, 41.71], [-1.9, 7.61, 41.71], [-2.85, 5.71, 40.27], [-0.95, 9.51, 40.27], [0.95, 8.56, 38.84], [-0.95, 4.76, 38.84], [-3.8, 8.56, 37.4], [-0.0, 6.66, 37.4], [1.9, 5.71, 35.97], [-1.9, 7.61, 35.97], [-2.85, 5.72, 34.52], [0.95, 3.81, 34.54], [0.95, 8.59, 33.02], [-0.87, 4.91, 33.1], [-4.25, 8.68, 31.42], [0.38, 6.58, 31.41], [-2.15, 7.1, 30.61]], "largest_force_eV_per_A": 0.054}, "notes_on_the_results": {"warnings": ["r²SCAN all but closes SnO's gap, so its edges are less sure.", "Alone, the slab of InP has states deep in its gap, as a face that isn't fully reconstructed does. Its bare levels, the dipole and the work may therefore be far from a real surface's, and so may the line-up where the crystals hardly bond.", "Alone, the slab of InP has rearranged, moving an atom of P by 4.4 Å. Its bare levels are that slab's, and the work is measured against it.", "The joined cell is the search's own, and wasn't started again from the lower bare film, so it may not be the lowest. A lower one would have a higher work, and could have another line-up and dipole.", "The comparison with measurements had each search's own bare slabs and joined cell, so it doesn't test a work that is found this way.", "The comparison with measurements had no search of the whole zone, and took every spin–orbit shift from r²SCAN, so it doesn't test how the edges of SnO are found here."], "why_null": "Values of work_of_separation_J_per_m2, other_endings, valence_offset_eV, conduction_offset_eV, interface_dipole_eV and alignment that aren't known to be sound are left out."}, "run_times": ["structure search with the learned potential PET-MAD and D3 (164 atoms): 329 s on 16 vCPUs (Intel Xeon).", "r²SCAN+rVV10 potentials and edges of a bulk crystal in our DFT code, 2 runs (2 to 4 atoms): 7 to 13 s each on 16 vCPUs (Intel Xeon).", "HSE06 band edges of a bulk crystal in our DFT code, 2 runs (2 to 4 atoms): 8 to 19 s each on 16 vCPUs (AMD EPYC, Intel Xeon).", "r²SCAN+rVV10 relaxation of a slab in our DFT code, 5 runs (64 to 164 atoms): 28 to 867 s each on 16 vCPUs (AMD EPYC, Intel Xeon).", "r²SCAN+rVV10 single point of a slab in our DFT code, 2 runs (164 atoms): 218 to 221 s each on 60 vCPUs (Intel Xeon).", "r²SCAN+rVV10 single point of a slab in our DFT code, 3 runs (64 to 100 atoms): 40 to 164 s each on 16 vCPUs (AMD EPYC, Intel Xeon).", "r²SCAN+rVV10 relaxation of the film that starts from the table's slab in our DFT code (64 atoms): 146 s on 16 vCPUs (Intel Xeon).", "r²SCAN+rVV10 single point of the film that starts from the table's slab in our DFT code (64 atoms): 78 s on 16 vCPUs (Intel Xeon).", "HSE06 band edges of SnO, at listed points and over the zone, in our DFT code (4 atoms): 9 s on 16 vCPUs (AMD EPYC).", "HSE06 band edges of SnO over the zone, without and with spin–orbit coupling, each started from r²SCAN, in our DFT code (4 atoms): 87 s on 16 vCPUs (Intel Xeon).", "HSE06 band edges of InP, at listed points and over the zone, in our DFT code (2 atoms): 7 s on 16 vCPUs (AMD EPYC)."]}